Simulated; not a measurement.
{"material": "Fm-3m HfO₂(110) on P2₁/c Ba₃As₁₄(010)", "family": "junctions of semiconductors and insulators", "design": {"substrate": "Ba3As14", "film": "HfO2 Fm-3m", "fit": 1}, "method": "One abrupt interface between two stoichiometric slabs in vacuum, at 0 K, with the film strained to the substrate. Indices are on the axes of each space group's standard setting. Each crystal was relaxed beforehand in r²SCAN+rVV10 in VASP. The learned potential PET-MAD ranked its faces and endings, and with D3 chose the arrangement, and but for magnetic metals and some other magnets set the film's thinning and inner displacements and each slab's far face, which DFT holds as they are. r²SCAN+rVV10 in our DFT code (PAW, 480 eV, dipole correction) relaxed up to 6 Å on each side of the interface, and the same atoms of each slab alone, for up to three pairs of endings. The values are those of the pair with the highest work of separation less the cost of its two cuts, which is the potential's less what the bare slabs gain in DFT. Band edges are those of the unstrained bulk crystals in HSE06, plus any spin–orbit shift from r²SCAN in VASP, lined up by the atoms' potentials in each slab's middle, and followed to the interface along any field there.", "check_against_measurements": {"summary": "The valence offsets were compared with published measurements on 103 pairs, whatever face was measured, and the conduction offsets on 40, many of them derived from measured gaps. They were 0.91 and 0.93 eV off (root mean square). Half of the valence offsets were within 0.38 eV, but 19 missed by over 1 eV, and the worst by 3.9 eV. Sorted afterwards, those with a face that is said to be made neutral by a partly filled plane, or with a warning of a field, did no better than predicting no change, and those with a gap of over 6 eV were about 1.2 eV off. The work and the dipole are unchecked. About a fifth of the library was added after this comparison: most of its magnets, ordered alloys and semimetals, every crystal of over 24 atoms, and those with Pr, Nd or a noble gas.", "properties": {"valence offset": {"bar": "missed, with a mean error in a change of 0.92 eV, against a bar of 0.35 and 1.76 for predicting no change", "least_change_taken_as_resolved": "0.95 eV"}, "conduction offset": {"bar": "missed, with a mean error in a change of 0.70 eV, against a bar of 0.35 and 1.42 for predicting no change", "least_change_taken_as_resolved": "0.95 eV"}}}, "known_limit": "Our DFT code often warns that a k-mesh, which is shifted off Γ, lacks the crystal's symmetry. For 107 bulk crystals with that warning, the HSE06 gaps were within 0.1 eV of VASP's. Its effect on the slabs is untested.", "warnings": ["Only those faces of Ba₃As₁₄ that have small cells were tried, so it may have one of lower energy.", "Nothing tests how far the two crystals would react in time, or whether this interface could be grown. Other faces, endings or oxygen contents can give very different values."], "caution": "Some of these results are doubtful; see the notes after them.", "substrate": {"formula": "Ba3As14", "space_group": "P2_1/c", "lattice_lengths_A": [6.878, 13.681, 12.175], "face": "(010)", "cells_in_the_ending": 1, "outer_planes_before_relaxing": "As, As at 0.8 Å, As at 1.3 Å, BaAs at 1.8 Å (the cut goes through a plane of As₂, and leaves it partly filled, with As)", "on_the_relaxed_bare_face": "each element's outermost atom lies at a depth of 0.0 Å for As and 2.1 Å for Ba", "hse06_gap_eV": 1.76, "r2scan_rvv10_gap_without_spin_orbit_coupling_eV": 1.4, "spin_orbit_coupling_included": true, "bare_ionisation_energy_eV": 5.55, "bare_electron_affinity_eV": 3.79}, "film": {"formula": "HfO2", "space_group": "Fm-3m", "lattice_lengths_A": [5.038, 5.038, 5.038], "face": "(110)", "cells_in_the_ending": 1, "outer_planes_before_relaxing": "HfO₂, HfO₂ at 1.8 Å", "on_the_relaxed_bare_face": "each element's outermost atom lies at a depth of 0.0 Å for O and 0.4 Å for Hf", "note": "The lattice lengths are the unstrained crystal's, and the bare levels the strained film's.", "hse06_gap_eV": 5.43, "r2scan_rvv10_gap_without_spin_orbit_coupling_eV": 4.29, "spin_orbit_coupling_included": true, "bare_ionisation_energy_eV": 6.94, "bare_electron_affinity_eV": 1.51}, "fit": "4 cells of HfO₂(110) on 1 of Ba₃As₁₄(010), with [1-10] along [100], in 69.2 Å² and 200 atoms; the film is strained by −0.1% and −3.5% in the plane and +2.4% along its normal", "values": {"valence_offset_eV": -2.87, "conduction_offset_eV": 0.8, "work_of_separation_J_per_m2": 0.61, "shortest_distance_across_A": 2.54, "interface_dipole_eV": -1.48, "alignment": "straddling (type I), with the lower conduction edge in Ba₃As₁₄ and the higher valence edge in Ba₃As₁₄"}, "standard_errors": {}, "definitions": {"valence_offset_eV": "The film's valence edge less the substrate's.", "conduction_offset_eV": "The film's conduction edge less the substrate's.", "work_of_separation_J_per_m2": "The energy to part the interface into two relaxed slabs, with the film still strained.", "shortest_distance_across_A": "The shortest distance between an atom of the substrate and one of the film.", "interface_dipole_eV": "How far joining raises the film's levels against the substrate's, from where a common vacuum level puts them."}, "search": ["the learned potential PET-MAD, with D3's dispersion, relaxed 32 placings, and has a work of separation of 0.75 J/m² for this one", "Ba₃As₁₄ ends, before relaxing and in one cell of its face, in As, As at 0.8 Å, As at 1.3 Å, BaAs at 1.8 Å (the cut goes through a plane of As₂, and leaves it partly filled, with As)", "HfO₂ ends, before relaxing and in one cell of its face, in HfO₂, HfO₂ at 1.8 Å"], "other_endings": [], "bonding": "shortest distance across 2.54 Å (O–Ba, the film's atom first); contacts within 1.17 times their covalent radii and 0.7 Å of both atoms' shortest: O–Ba 5.8 per nm² at 2.54–2.96 Å, Hf–As 5.8 per nm² at 2.83–3.31 Å", "structure": {"cell_A": [[6.878, 0.0, 0.0], [-0.032, 10.067, 0.0], [0.0, 0.0, 61.44]], "symbols": "As As As Ba As As As As Ba As As As As Ba As As As As As As Ba As As As As Ba As As As As Ba As As As As As As Ba As As As As Ba As As As As Ba As As As As As As Ba As As As As Ba As As As As Ba As As As Hf O O Hf O O Hf O O Hf O O Hf O O Hf O O Hf O O Hf O O Hf O O Hf O O Hf O O Hf O O Hf O O Hf O O Hf O O Hf O O Hf O O Hf O O Hf O O Hf O O Hf O O Hf O O Hf O O Hf O O Hf O O Hf O O Hf O O Hf O O Hf O O Hf O O Hf O O Hf O O Hf O O Hf O O Hf O O Hf O O Hf O O Hf O O Hf O O Hf O O Hf O O Hf O O Hf O O Hf O O", "substrate_atoms": 68, "positions_from_the_learned_potential_A": [[1.08, 8.62, 6.67], [2.75, 7.13, 7.61], [1.45, 5.11, 8.05], [1.79, 0.87, 8.82], [6.26, 8.39, 8.29], [6.52, 6.11, 9.21], [2.9, 8.13, 9.86], [6.08, 1.9, 10.56], [3.47, 5.04, 10.69], [0.6, 8.01, 10.51], [3.86, 1.78, 11.4], [0.4, 3.76, 11.69], [0.67, 1.39, 12.54], [4.74, 8.78, 12.72], [5.68, 4.77, 13.14], [4.28, 2.82, 13.58], [2.55, 6.35, 13.62], [6.0, 1.32, 14.39], [0.82, 7.85, 14.44], [2.22, 9.81, 14.87], [1.32, 3.75, 15.29], [4.09, 6.43, 15.47], [3.8, 8.79, 16.35], [0.43, 6.8, 16.61], [4.18, 3.16, 17.38], [0.0, 0.0, 17.43], [2.67, 6.9, 17.48], [6.42, 3.27, 18.24], [3.05, 1.28, 18.5], [2.75, 3.64, 19.38], [5.53, 6.32, 19.56], [4.63, 0.26, 19.98], [6.02, 2.22, 20.42], [0.84, 8.75, 20.46], [4.3, 3.71, 21.23], [2.57, 7.25, 21.28], [1.17, 5.29, 21.71], [2.1, 1.28, 22.13], [6.18, 8.67, 22.31], [6.47, 6.31, 23.19], [2.96, 8.3, 23.45], [6.12, 1.87, 24.22], [3.42, 5.03, 24.27], [0.73, 8.2, 24.32], [3.88, 1.77, 25.08], [0.37, 3.76, 25.34], [0.67, 1.39, 26.22], [4.74, 8.78, 26.4], [5.68, 4.77, 26.82], [4.28, 2.82, 27.26], [2.55, 6.35, 27.3], [6.0, 1.32, 28.07], [0.82, 7.85, 28.12], [2.22, 9.81, 28.55], [1.21, 3.84, 28.87], [4.11, 6.41, 29.13], [3.79, 8.76, 30.03], [0.41, 6.82, 30.34], [3.12, 2.4, 31.39], [6.82, 10.0, 30.83], [2.67, 6.82, 31.12], [5.43, 3.32, 31.34], [3.06, 0.84, 33.3], [2.79, 3.26, 33.72], [1.95, 7.63, 34.37], [5.32, 0.12, 33.69], [6.5, 2.21, 33.34], [5.04, 4.12, 33.67], [2.1, 5.38, 54.5], [0.38, 4.15, 54.77], [0.39, 1.58, 54.77], [0.38, 2.86, 53.08], [2.11, 1.59, 52.89], [5.54, 4.13, 52.89], [5.53, 5.38, 51.0], [0.38, 4.11, 51.07], [0.39, 1.63, 51.07], [0.38, 2.87, 49.25], [5.54, 1.59, 49.25], [2.1, 4.15, 49.25], [5.53, 5.38, 47.42], [0.38, 4.1, 47.42], [0.39, 1.63, 47.42], [0.38, 2.87, 45.6], [5.54, 1.59, 45.6], [5.54, 4.15, 45.6], [5.53, 5.38, 43.77], [0.38, 4.1, 43.77], [0.39, 1.63, 43.77], [0.38, 2.87, 41.95], [5.54, 1.59, 41.95], [5.54, 4.15, 41.95], [5.49, 5.36, 40.19], [0.38, 4.18, 40.08], [0.38, 1.68, 40.2], [0.38, 2.88, 38.47], [5.73, 1.46, 38.18], [5.43, 4.06, 38.34], [5.64, 5.07, 36.46], [0.37, 3.76, 36.62], [0.44, 1.13, 35.98], [2.11, 0.35, 54.5], [0.36, 9.18, 54.77], [0.37, 6.61, 54.77], [0.37, 7.9, 53.08], [2.09, 6.63, 52.89], [5.52, 9.16, 52.89], [5.55, 0.35, 51.0], [0.36, 9.14, 51.07], [0.37, 6.66, 51.07], [0.37, 7.9, 49.25], [5.53, 6.62, 49.25], [2.08, 9.18, 49.25], [5.55, 0.35, 47.42], [0.36, 9.14, 47.42], [0.37, 6.67, 47.42], [0.37, 7.9, 45.6], [5.53, 6.62, 45.6], [5.52, 9.18, 45.6], [5.55, 0.35, 43.77], [0.36, 9.14, 43.77], [0.37, 6.67, 43.77], [0.37, 7.9, 41.95], [5.53, 6.62, 41.95], [5.52, 9.18, 41.95], [5.51, 0.35, 40.19], [0.33, 9.22, 40.02], [0.35, 6.72, 40.1], [0.35, 7.93, 38.36], [5.7, 6.53, 37.87], [5.35, 9.01, 38.18], [5.64, 0.17, 36.49], [0.45, 8.76, 36.45], [0.55, 5.94, 35.55], [5.53, 5.38, 54.5], [3.82, 4.15, 54.77], [3.83, 1.58, 54.77], [3.82, 2.86, 53.08], [5.55, 1.59, 52.89], [2.1, 4.13, 52.89], [2.09, 5.38, 51.0], [3.82, 4.11, 51.07], [3.83, 1.63, 51.07], [3.82, 2.87, 49.25], [2.1, 1.59, 49.25], [5.54, 4.15, 49.25], [2.09, 5.38, 47.42], [3.82, 4.1, 47.42], [3.83, 1.63, 47.42], [3.82, 2.87, 45.6], [2.1, 1.59, 45.6], [2.1, 4.15, 45.6], [2.09, 5.38, 43.77], [3.82, 4.1, 43.77], [3.83, 1.63, 43.77], [3.82, 2.87, 41.95], [2.1, 1.59, 41.95], [2.1, 4.15, 41.95], [2.15, 5.39, 40.16], [3.82, 4.23, 40.29], [3.85, 1.72, 40.0], [3.88, 2.64, 38.06], [1.97, 1.47, 38.26], [2.24, 3.98, 38.38], [2.08, 4.99, 36.58], [3.87, 3.87, 36.35], [3.85, 1.28, 36.53], [5.55, 0.35, 54.5], [3.8, 9.18, 54.77], [3.81, 6.61, 54.77], [3.81, 7.9, 53.08], [5.53, 6.63, 52.89], [2.09, 9.16, 52.89], [2.11, 0.35, 51.0], [3.8, 9.14, 51.07], [3.81, 6.66, 51.07], [3.81, 7.9, 49.25], [2.09, 6.62, 49.25], [5.52, 9.18, 49.25], [2.11, 0.35, 47.42], [3.8, 9.14, 47.42], [3.81, 6.67, 47.42], [3.81, 7.9, 45.6], [2.09, 6.62, 45.6], [2.08, 9.18, 45.6], [2.11, 0.35, 43.77], [3.8, 9.14, 43.77], [3.81, 6.67, 43.77], [3.81, 7.9, 41.95], [2.09, 6.62, 41.95], [2.08, 9.18, 41.95], [2.16, 0.34, 40.19], [3.81, 9.28, 40.29], [3.84, 6.73, 39.85], [3.78, 7.62, 37.77], [1.91, 6.46, 38.03], [2.22, 9.0, 38.36], [2.07, 0.19, 36.69], [3.53, 8.89, 36.12], [3.71, 6.32, 36.15]], "relaxed_positions_A": [[1.08, 8.62, 6.67], [2.75, 7.13, 7.61], [1.45, 5.11, 8.05], [1.79, 0.87, 8.82], [6.26, 8.39, 8.29], [6.52, 6.11, 9.21], [2.9, 8.13, 9.86], [6.08, 1.9, 10.56], [3.47, 5.04, 10.69], [0.6, 8.01, 10.51], [3.86, 1.78, 11.4], [0.4, 3.76, 11.69], [0.67, 1.39, 12.54], [4.74, 8.78, 12.72], [5.68, 4.77, 13.14], [4.28, 2.82, 13.58], [2.55, 6.35, 13.62], [6.0, 1.32, 14.39], [0.82, 7.85, 14.44], [2.22, 9.81, 14.87], [1.32, 3.75, 15.29], [4.09, 6.43, 15.47], [3.8, 8.79, 16.35], [0.43, 6.8, 16.61], [4.18, 3.16, 17.38], [0.0, 0.0, 17.43], [2.67, 6.9, 17.48], [6.42, 3.27, 18.24], [3.05, 1.28, 18.5], [2.75, 3.64, 19.38], [5.53, 6.32, 19.56], [4.63, 0.26, 19.98], [6.02, 2.22, 20.42], [0.84, 8.75, 20.46], [4.3, 3.71, 21.23], [2.57, 7.25, 21.28], [1.17, 5.29, 21.71], [2.1, 1.28, 22.13], [6.18, 8.67, 22.31], [6.47, 6.31, 23.19], [2.96, 8.3, 23.45], [6.12, 1.87, 24.22], [3.42, 5.03, 24.27], [0.73, 8.2, 24.32], [3.88, 1.77, 25.08], [0.37, 3.76, 25.34], [0.67, 1.39, 26.22], [4.74, 8.78, 26.4], [5.68, 4.77, 26.82], [4.28, 2.82, 27.26], [2.55, 6.35, 27.3], [6.0, 1.32, 28.07], [0.82, 7.85, 28.12], [2.22, 9.81, 28.55], [1.14, 3.87, 28.96], [4.06, 6.39, 29.18], [3.75, 8.76, 30.07], [0.34, 6.86, 30.31], [2.74, 2.51, 31.67], [6.86, 10.07, 30.94], [2.58, 6.83, 31.13], [4.94, 2.66, 30.85], [2.92, 1.21, 33.79], [2.83, 3.74, 33.82], [2.05, 7.55, 34.46], [5.24, 0.65, 33.84], [6.2, 2.72, 32.93], [5.04, 4.63, 33.8], [2.06, 5.36, 54.64], [0.34, 4.14, 54.91], [0.35, 1.56, 54.91], [0.35, 2.85, 53.22], [2.07, 1.58, 53.04], [5.5, 4.12, 53.04], [5.49, 5.37, 51.14], [0.34, 4.09, 51.21], [0.35, 1.61, 51.21], [0.34, 2.85, 49.39], [5.5, 1.57, 49.39], [2.06, 4.13, 49.39], [5.49, 5.37, 47.56], [0.34, 4.09, 47.56], [0.35, 1.62, 47.56], [0.34, 2.85, 45.74], [5.5, 1.57, 45.74], [5.5, 4.13, 45.74], [5.49, 5.37, 43.91], [0.34, 4.09, 43.91], [0.35, 1.62, 43.91], [0.34, 2.85, 42.09], [5.5, 1.57, 42.09], [5.5, 4.13, 42.09], [5.45, 5.38, 40.25], [0.34, 4.2, 40.23], [0.35, 1.69, 40.36], [0.34, 2.86, 38.6], [5.69, 1.43, 38.38], [5.41, 4.01, 38.53], [5.61, 5.05, 36.54], [0.32, 3.77, 36.78], [0.41, 1.21, 36.26], [2.07, 0.33, 54.64], [0.32, 9.17, 54.91], [0.33, 6.59, 54.91], [0.33, 7.88, 53.22], [2.05, 6.61, 53.04], [5.49, 9.15, 53.04], [5.51, 0.33, 51.14], [0.32, 9.12, 51.21], [0.33, 6.65, 51.21], [0.33, 7.89, 49.39], [5.49, 6.6, 49.39], [2.04, 9.17, 49.39], [5.51, 0.34, 47.56], [0.32, 9.12, 47.56], [0.33, 6.65, 47.56], [0.33, 7.89, 45.74], [5.49, 6.6, 45.74], [5.48, 9.17, 45.74], [5.51, 0.34, 43.91], [0.32, 9.12, 43.91], [0.33, 6.65, 43.91], [0.33, 7.89, 42.09], [5.49, 6.6, 42.09], [5.48, 9.17, 42.09], [5.47, 0.35, 40.29], [0.29, 9.23, 40.14], [0.31, 6.75, 40.26], [0.3, 7.92, 38.47], [5.66, 6.48, 38.08], [5.32, 9.0, 38.32], [5.64, 0.21, 36.62], [0.4, 8.79, 36.58], [0.52, 6.01, 35.78], [5.5, 5.36, 54.64], [3.78, 4.14, 54.91], [3.79, 1.56, 54.91], [3.78, 2.85, 53.22], [5.51, 1.58, 53.04], [2.06, 4.12, 53.04], [2.06, 5.37, 51.14], [3.78, 4.09, 51.21], [3.79, 1.61, 51.21], [3.78, 2.85, 49.39], [2.07, 1.57, 49.39], [5.5, 4.13, 49.39], [2.06, 5.37, 47.56], [3.78, 4.09, 47.56], [3.79, 1.62, 47.56], [3.78, 2.85, 45.74], [2.07, 1.57, 45.74], [2.06, 4.13, 45.74], [2.06, 5.37, 43.91], [3.78, 4.09, 43.91], [3.79, 1.62, 43.91], [3.78, 2.85, 42.09], [2.07, 1.57, 42.09], [2.06, 4.13, 42.09], [2.1, 5.4, 40.26], [3.78, 4.27, 40.44], [3.8, 1.74, 40.19], [3.83, 2.65, 38.23], [1.93, 1.44, 38.44], [2.18, 3.96, 38.55], [2.04, 4.98, 36.73], [3.8, 3.84, 36.59], [3.82, 1.25, 36.77], [5.51, 0.33, 54.64], [3.76, 9.17, 54.91], [3.77, 6.59, 54.91], [3.77, 7.88, 53.22], [5.49, 6.61, 53.04], [2.05, 9.15, 53.04], [2.07, 0.33, 51.14], [3.76, 9.12, 51.21], [3.77, 6.65, 51.21], [3.77, 7.89, 49.39], [2.05, 6.6, 49.39], [5.48, 9.17, 49.39], [2.07, 0.34, 47.56], [3.76, 9.12, 47.56], [3.77, 6.65, 47.56], [3.77, 7.89, 45.74], [2.05, 6.6, 45.74], [2.04, 9.17, 45.74], [2.07, 0.34, 43.91], [3.76, 9.12, 43.91], [3.77, 6.65, 43.91], [3.77, 7.89, 42.09], [2.05, 6.6, 42.09], [2.04, 9.17, 42.09], [2.12, 0.33, 40.3], [3.77, 9.3, 40.44], [3.79, 6.77, 40.02], [3.75, 7.63, 37.92], [1.87, 6.44, 38.22], [2.18, 9.0, 38.49], [2.05, 0.2, 36.81], [3.51, 8.86, 36.25], [3.68, 6.3, 36.34]], "largest_force_eV_per_A": 0.069}, "notes_on_the_results": {"warnings": ["Ba₃As₁₄'s bare levels, and so the dipole, are those of its partly filled plane, and may be far from a real surface's. So may the line-up, where the crystals hardly bond.", "The joined cell has rearranged, moving an atom of Ba in Ba₃As₁₄ by 3.8 Å, and another search could end elsewhere."]}, "run_times": ["structure search with the learned potential PET-MAD and D3 (200 atoms): 796 s on 16 vCPUs (AMD EPYC).", "r²SCAN+rVV10 potentials and edges of a bulk crystal in our DFT code, 2 runs (3 to 34 atoms): 7 to 16 s each on 16 vCPUs (AMD EPYC, Intel Xeon).", "HSE06 band edges of a bulk crystal in our DFT code (34 atoms): 66 s on 60 vCPUs (Intel Xeon).", "HSE06 band edges of a bulk crystal in our DFT code (3 atoms): 8 s on 16 vCPUs (Intel Xeon).", "r²SCAN+rVV10 relaxation of a slab in our DFT code, 3 runs (68 to 200 atoms): 83 to 1,239 s each on 16 vCPUs (AMD EPYC).", "r²SCAN+rVV10 single point of a slab in our DFT code, 3 runs (68 to 200 atoms): 87 to 406 s each on 16 vCPUs (Intel Xeon)."]}